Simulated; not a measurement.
{"material": "amorphous Si₃₉La₃₀Ta₂₂Ti₉ oxide", "family": "silicate, aluminate and oxynitride glasses", "design": {"Al": 0, "Mg": 0, "Sr": 0, "La": 30, "Y": 0, "Sc": 0, "Ta": 22, "Ti": 9, "nitrogen": 0}, "nominal_atomic_percent": {"Si": 13.18, "La": 10.13, "Ta": 7.43, "Ti": 3.04, "O": 66.22}, "method": "One small cell of this glass, which a learned potential quenched from the melt. r²SCAN in the DFT code relaxed the atoms without spin, in a cell whose volume the potential had set, and HSE06 was run on the result. A gap lies between a cell's highest filled and lowest empty levels at Γ, so tail and defect states count. The formation energy is from the elements' crystals and O₂ and N₂ molecules, with no correction. The quench is many orders of magnitude faster than any real melt's, and the glass has no hydrogen or pores, so a deposited film may be denser or lighter. This composition may crystallise or unmix when it is really melted.", "check_against_measurements": "None of these values has been checked against measurements.", "atoms_in_the_cell": {"La": 8, "O": 53, "Si": 10, "Ta": 6, "Ti": 3}, "shows_crystalline_order": false, "formation_energy_ev_per_atom": -3.201, "r2scan_gap_ev": 3.646, "hse06_gap_ev": 4.882, "relaxation": {"converged": true, "steps": 11, "energy_change_ev": -0.269, "largest_force_left_ev_per_angstrom": 0.045}, "structure_from_the_learned_potential": {"cubic_cell_side_angstrom": 10.494, "positions_angstrom": {"La": [[5.284, 0.521, 1.64], [1.781, 2.606, 0.096], [5.218, 4.048, 0.54], [1.457, 0.008, 3.464], [10.283, 6.777, 5.007], [7.546, 0.943, 5.605], [1.632, 3.869, 6.456], [5.745, 4.174, 6.826]], "O": [[2.133, 10.065, 1.342], [1.561, 8.979, 6.079], [0.053, 9.306, 10.298], [9.868, 1.636, 10.157], [9.186, 3.383, 2.94], [5.273, 1.45, 6.023], [0.588, 4.328, 4.421], [7.221, 6.184, 7.723], [5.354, 0.552, 9.357], [0.178, 0.494, 7.795], [5.708, 3.51, 2.872], [3.304, 4.614, 2.7], [6.467, 8.149, 3.135], [9.26, 8.854, 4.304], [7.696, 1.337, 8.376], [6.83, 8.176, 5.874], [6.711, 2.066, 0.428], [1.471, 7.018, 3.123], [7.162, 3.247, 5.035], [3.769, 9.536, 7.19], [2.609, 1.598, 8.445], [8.769, 6.07, 9.88], [5.319, 5.495, 4.378], [4.209, 6.593, 1.56], [3.903, 2.251, 0.81], [7.719, 9.889, 0.912], [3.985, 8.129, 4.687], [1.072, 2.186, 2.714], [4.949, 6.76, 6.677], [2.474, 1.276, 5.798], [6.0, 8.534, 8.411], [5.744, 3.141, 8.826], [1.891, 7.508, 0.456], [8.182, 5.768, 4.325], [3.52, 4.586, 7.793], [7.458, 5.078, 1.578], [0.832, 4.606, 1.748], [2.698, 7.07, 8.235], [3.906, 3.298, 4.929], [3.896, 0.836, 3.678], [9.449, 2.193, 6.34], [2.055, 6.21, 5.78], [0.571, 3.362, 8.488], [6.615, 7.163, 0.407], [4.601, 8.829, 0.212], [7.181, 0.178, 3.466], [9.837, 5.995, 7.258], [8.406, 3.961, 8.272], [2.637, 4.987, 10.26], [2.439, 9.588, 9.259], [9.835, 10.367, 2.241], [8.795, 7.453, 1.786], [4.728, 6.252, 9.57]], "Si": [[8.698, 5.577, 8.3], [6.452, 1.772, 9.351], [1.642, 9.086, 0.13], [3.968, 1.578, 5.105], [4.492, 4.251, 3.696], [0.336, 3.609, 2.992], [3.275, 5.723, 8.926], [8.004, 6.438, 0.801], [6.311, 7.478, 7.257], [5.029, 7.278, 0.367]], "Ta": [[2.21, 6.085, 1.757], [9.53, 2.28, 8.202], [7.611, 4.266, 3.484], [1.984, 0.177, 7.509], [2.982, 7.704, 6.359], [8.177, 9.122, 2.804]], "Ti": [[9.385, 0.04, 0.492], [4.515, 9.525, 8.919], [5.631, 7.424, 4.568]]}}, "structure_relaxed_by_dft": {"cubic_cell_side_angstrom": 10.494, "positions_angstrom": {"La": [[5.124, 0.518, 1.644], [1.677, 2.711, 0.138], [5.215, 4.028, 0.534], [1.363, 0.009, 3.523], [10.29, 6.823, 5.017], [7.466, 0.882, 5.568], [1.619, 3.889, 6.49], [5.769, 4.207, 6.819]], "O": [[2.18, 10.047, 1.439], [1.557, 8.895, 5.922], [0.12, 9.344, 10.319], [9.812, 1.644, 10.146], [9.166, 3.402, 2.966], [5.23, 1.422, 6.044], [0.54, 4.398, 4.457], [7.281, 6.198, 7.724], [5.253, 0.545, 9.28], [0.277, 0.551, 7.851], [5.669, 3.442, 2.851], [3.273, 4.621, 2.714], [6.517, 8.089, 3.159], [9.349, 8.92, 4.22], [7.637, 1.315, 8.361], [6.905, 8.172, 5.855], [6.621, 1.973, 0.41], [1.521, 7.029, 3.116], [7.146, 3.231, 5.05], [3.734, 9.528, 7.212], [2.631, 1.769, 8.457], [8.787, 6.02, 9.91], [5.385, 5.432, 4.328], [4.231, 6.566, 1.572], [3.815, 2.269, 0.821], [7.76, 9.806, 0.857], [4.059, 8.097, 4.68], [1.042, 2.242, 2.781], [5.03, 6.731, 6.638], [2.458, 1.287, 5.828], [6.066, 8.55, 8.36], [5.714, 3.123, 8.817], [1.93, 7.539, 0.473], [8.184, 5.749, 4.34], [3.511, 4.634, 7.784], [7.453, 5.063, 1.607], [0.808, 4.638, 1.767], [2.767, 7.139, 8.206], [3.902, 3.308, 4.935], [3.853, 0.841, 3.697], [9.402, 2.044, 6.359], [2.081, 6.188, 5.795], [0.491, 3.368, 8.455], [6.634, 7.143, 0.418], [4.613, 8.795, 0.188], [7.132, 0.126, 3.411], [9.89, 5.973, 7.289], [8.391, 3.951, 8.258], [2.621, 5.028, 10.236], [2.492, 9.69, 9.329], [9.811, 10.418, 2.207], [8.81, 7.416, 1.814], [4.751, 6.241, 9.562]], "Si": [[8.734, 5.559, 8.321], [6.391, 1.738, 9.319], [1.692, 9.125, 0.186], [3.938, 1.594, 5.113], [4.482, 4.227, 3.669], [0.311, 3.663, 3.042], [3.286, 5.774, 8.916], [8.019, 6.408, 0.826], [6.371, 7.466, 7.223], [5.05, 7.251, 0.367]], "Ta": [[2.223, 6.104, 1.752], [9.484, 2.256, 8.2], [7.588, 4.27, 3.497], [2.072, 0.295, 7.625], [2.971, 7.725, 6.293], [8.193, 9.133, 2.744]], "Ti": [[9.382, 0.028, 0.461], [4.562, 9.461, 8.885], [5.694, 7.367, 4.557]]}}, "run_times": ["a learned potential's quench at 7 K/ps in LAMMPS, 4 melts to a run, 4 runs (397 to 400 atoms): 3,962 to 4,023 s each on 4 vCPUs (AMD EPYC).", "a learned potential's quench of 6 small cells in LAMMPS (80 atoms): 267 s on 4 vCPUs (AMD EPYC).", "r²SCAN relaxation, 6 runs (80 atoms): 61 to 146 s each on 16 vCPUs (AMD EPYC).", "r²SCAN single point, 6 runs (80 atoms): 8 to 13 s each on 16 vCPUs (AMD EPYC).", "HSE06 single point, 6 runs (80 atoms): 22 to 55 s each on 16 vCPUs (AMD EPYC)."]}